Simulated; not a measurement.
{"series": "Core-level shifts of the host's atoms around a guest on a site of In next to an interstitial H in zinc-blende InP", "what_changes": "the guest and the charge, and with them at times the shape or the kind of site", "about": "These values are gathered from the members' own records, and the series may have further members that aren't given here. A pair of members is compared in the methods that have both. The methods disagree on it if two put it in opposite orders, each by more than any stated margin, and it's otherwise too close to tell if one is within that margin. Signs are counted likewise. A percentage is null where the mean size is within the margin. Agreement between methods doesn't show that they're right.", "quantities": [{"quantity": "the P 2p shift of any P that is bonded to H, or else of the defect's own P, or else of the one whose bonds it changes most, or if our count of bonds finds none, of the one within 5.5 Å that has the largest initial-state shift, against its own site in the perfect crystal (or, if it's on none, the mean of the sites), in eV", "methods_and_checks": ["Each is a ΔSCF shift in VASP, with a whole core hole, on r²SCAN's structure in a cell of 216 sites, and is positive for a higher binding energy. A small v is a vacancy. This method missed its lab check: r²SCAN's shifts of hosts' atoms were a mean 56% off those measured for the same bonds at surfaces, at interfaces and in films, mostly too large at charged defects and too small at neutral ones, and its shifts of guests were 89% off. That of Si–H in silicon had the wrong sign, and no metal's line was checked. In our tests on a few gas molecules, the frozen core of this PAW file for P made P 2p shifts about 8% larger than all-electron ΔSCF's in PySCF. With one k-point, atoms that should be alike beside a deep defect in silicon can differ in their places and shifts, and the most shifted of them is the one given. This host's narrow gap probably gives it the same error."], "members": [{"member": "B_In–H_i(+1)", "note": "The P is on or near a site of its own, 1.4 Å from the nearest part of the defect, and has 1 H at 1.42 Å and 3 In at 2.56 Å.", "r²SCAN": 0.68, "HSE06": 0.67, "PBEsol": 0.55}, {"member": "B_In–H_i(-1)", "note": "The P is on or near a site of its own, 2.0 Å from the nearest part of the defect, and has 1 B at 2.05 Å and 3 In at 2.57 to 2.60 Å.", "r²SCAN": -0.01, "HSE06": -0.02, "PBEsol": -0.01}, {"member": "Be_In–H_i(0)", "note": "The P is on or near a site of its own, 1.4 Å from the nearest part of the defect, and has 1 H at 1.42 Å and 3 In at 2.57 Å.", "r²SCAN": 0.62, "HSE06": 0.6, "PBEsol": 0.5}, {"member": "Cd_In–H_i(0)", "note": "The P is on or near a site of its own, 1.4 Å from the nearest part of the defect, and has 1 H at 1.41 Å and 3 In at 2.57 Å.", "r²SCAN": 0.66, "HSE06": 0.65, "PBEsol": 0.53}, {"member": "Mg_In–H_i(0)", "note": "The P is on or near a site of its own, 1.4 Å from the nearest part of the defect, and has 1 H at 1.41 Å and 3 In at 2.58 Å.", "r²SCAN": 0.83, "HSE06": 0.81, "PBEsol": 0.69}, {"member": "Si_In–H_i(0)", "note": "The P is on or near a site of its own, 2.3 Å from the nearest part of the defect, and has 1 Si at 2.30 Å and 3 In at 2.59 Å.", "r²SCAN": 0.28, "HSE06": 0.28, "PBEsol": 0.24}, {"member": "Sn_In–H_i(0)", "note": "The P is on or near a site of its own, 1.4 Å from the nearest part of the defect, and has 1 H at 1.44 Å, 3 In at 2.55 Å and 1 Sn at 3.11 Å.", "r²SCAN": 0.26, "HSE06": 0.26, "PBEsol": 0.21}], "agreement": {"margin": 0.1, "all methods": {"on_each_member's_sign": {"agree": 6, "disagree": 0, "too_close_to_tell": 1}, "on_each_pair's_order": {"agree": 17, "disagree": 0, "too_close_to_tell": 4}}, "HSE06 against r²SCAN": {"on_each_member's_sign": {"agree": 6, "disagree": 0, "too_close_to_tell": 1}, "on_each_pair's_order": {"agree": 17, "disagree": 0, "too_close_to_tell": 4}, "mean_difference": -0.01, "mean_absolute_difference_as_percent_of_the_mean_size": 2.1, "mean_absolute_difference_in_changes_between_members_as_percent_of_their_mean_size": 2.7}, "PBEsol against r²SCAN": {"on_each_member's_sign": {"agree": 6, "disagree": 0, "too_close_to_tell": 1}, "on_each_pair's_order": {"agree": 17, "disagree": 0, "too_close_to_tell": 4}, "mean_difference": -0.0871, "mean_absolute_difference_as_percent_of_the_mean_size": 18.3, "mean_absolute_difference_in_changes_between_members_as_percent_of_their_mean_size": 18.2}}}]}